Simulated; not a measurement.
{"series": "Adsorption of compounds of Zr on hydroxylated wurtzite ZnO(10-10), with 3.0 terminal OH, 3.0 bridging OH and 3.0 H₂O per nm²", "what_changes": "the ligands", "about": "These values are gathered from the members' own records, and the series may have further members that aren't given here. A pair of members is compared in the methods that have both. The methods disagree on it if two put it in opposite orders, each by more than any stated margin, and it's otherwise too close to tell if one is within that margin. Signs are counted likewise. A percentage is null where the mean size is within the margin. Agreement between methods doesn't show that they're right.", "quantities": [{"quantity": "adsorption energy, in eV", "methods_and_checks": ["Plane-wave PAW DFT, with one adsorbate in a periodic slab's cell. A learned potential proposed the poses, r²SCAN+rVV10 relaxed the best, and the other functionals took its lowest structure, which they relaxed again on metals and left as it was elsewhere, so another form may be lower in them. Each value is for the lowest structure found in which the adsorbate stays whole, counted from the clean slab and the free adsorbate, and is negative for binding. A member that reacted in every start, or in effect in its lowest structure, is missing. Reactions weren't searched for and no barrier was calculated, so a member with no remark on a lower product may be only metastable too. Members can also differ in their cell, as each one's coverage shows, and unlike surfaces in their slab's thickness and in how fully they're ended."], "members": [{"member": "ZrCl4", "note": "0.7 per nm²; Zr bonded to the surface's O at 2.21 Å, hydrogen-bonded, with 1 O–H bond of the slab opened; its class is unchecked against measurements", "r²SCAN+rVV10": -2.32, "rev-vdW-DF2": -1.84, "RPBE-D3": -1.88, "HSE06-D3": -2.41, "ωB97M-V": -2.54}, {"member": "Zr(NMe2)4", "note": "0.7 per nm²; Zr bonded to the surface's O at 2.30 Å, hydrogen-bonded, with 1 O–H bond of the slab opened; the search also met a lower product of a reaction, at -2.33 eV in r²SCAN+rVV10; its class is unchecked against measurements; its own record has a doubt", "r²SCAN+rVV10": -1.49, "rev-vdW-DF2": -1.12, "RPBE-D3": -1.39, "HSE06-D3": -1.35}, {"member": "ZrCp(NMe2)3", "note": "0.7 per nm²; Zr bonded to the surface's O at 2.17 Å, hydrogen-bonded; the search also met a lower product of a reaction, at -1.74 eV in r²SCAN+rVV10; its class is unchecked against measurements", "r²SCAN+rVV10": -1.13, "rev-vdW-DF2": -0.77, "RPBE-D3": -0.93, "HSE06-D3": -1.03, "ωB97M-V": -1.04}], "agreement": {"margin": 0.05, "all methods": {"on_each_member's_sign": {"agree": 3, "disagree": 0}, "on_each_pair's_order": {"agree": 3, "disagree": 0}}, "rev-vdW-DF2 against r²SCAN+rVV10": {"on_each_member's_sign": {"agree": 3, "disagree": 0}, "on_each_pair's_order": {"agree": 3, "disagree": 0}, "mean_difference": 0.403, "mean_absolute_difference_as_percent_of_the_mean_size": 24.5, "mean_absolute_difference_in_changes_between_members_as_percent_of_their_mean_size": 10.1}, "RPBE-D3 against r²SCAN+rVV10": {"on_each_member's_sign": {"agree": 3, "disagree": 0}, "on_each_pair's_order": {"agree": 3, "disagree": 0}, "mean_difference": 0.247, "mean_absolute_difference_as_percent_of_the_mean_size": 15.0, "mean_absolute_difference_in_changes_between_members_as_percent_of_their_mean_size": 28.6}, "HSE06-D3 against r²SCAN+rVV10": {"on_each_member's_sign": {"agree": 3, "disagree": 0}, "on_each_pair's_order": {"agree": 3, "disagree": 0}, "mean_difference": 0.05, "mean_absolute_difference_as_percent_of_the_mean_size": 6.7, "mean_absolute_difference_in_changes_between_members_as_percent_of_their_mean_size": 19.3}, "ωB97M-V against r²SCAN+rVV10": {"on_each_member's_sign": {"agree": 2, "disagree": 0}, "on_each_pair's_order": {"agree": 1, "disagree": 0}, "mean_difference": -0.065, "mean_absolute_difference_as_percent_of_the_mean_size": 9.0, "mean_absolute_difference_in_changes_between_members_as_percent_of_their_mean_size": 26.1}}}]}